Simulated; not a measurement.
{"property": "how strain changes a point defect's energies", "host": "α-quartz", "formula": "SiO2", "defect": "Sb on a site of Si", "symbol": "Sb_Si", "method": "Plane-wave PAW DFT, in a supercell of 144 sites with one k-point away from Γ, Gaussian smearing of 0.01 eV and no symmetry, at 0 K and without vibrations, dispersion or spin–orbit coupling. Each charge starts from its own lowest site, structure and spin, which a search of many sites, rebonded shapes and random moves had found in r²SCAN and HSE06, without strain. HSE06 relaxed the atoms to 0.005 eV/Å without strain, and to 0.01 at each strain of the series. DD-r²SCAN and r²SCAN each moved the atoms again, without strain. Each method has its own lattice and elastic constants, and its cutoff's middle is 510 eV in HSE06, 570 eV in DD-r²SCAN and 570 eV in r²SCAN. DD-r²SCAN is a dielectric-dependent global hybrid on r²SCAN, whose 41.7% of exact exchange is the inverse of r²SCAN's optical permittivity. G₀W₀ gives only the slope of the host's gap, on r²SCAN's orbitals and lattice and among 4×4×2 k-points, and warned that its gap or screening isn't converged. Each relaxed cell was searched for lower electronic states, with an open shell's net spin held. A strained one starts from the unstrained structure and magnetic order, so another form may come lower under strain. Dipoles come from the stress less the perfect supercell's, averaged over the defect's own symmetry. Charged formation energies have Kumagai and Oba's correction, with r²SCAN's static permittivity and its slope in the strain. Their dipoles take the band edge's own slope, in place of the program's estimated offset.", "known_error": "Against measurements, and as a share of their mean size, HSE06 missed the volumes of 12 dopants in Si, Ge, GaAs and diamond by 20% on average, the pressure shifts of 16 levels in Si, Ge, GaAs and InP by 19%, and the traceless dipoles of 6 defects in Si and diamond by 26%, with every clear sign right. Most of those levels' shifts are largely the band's own. No other host was checked, and so no oxide or nitride.", "definitions": "Strain and stress are positive in tension. The conventional cell's a lies along x and its b in the plane of x and y, and tensors are listed as xx, yy, zz, yz, xz and xy. The elastic dipole is minus the formation energy's slope in the strain, with the atoms' chemical potentials fixed. The relaxation volume is that energy's slope in the pressure, where 1 Å³ is 6.24 meV/GPa. It's the crystal's change of volume at a fixed number of sites. An atom's listed neighbours are only its nearest, and may leave out bonds that are over about a tenth longer. A charged defect's values depend on where its electrons go, and have the Fermi level tied to the valence band's top unless they name the conduction band. Where a strain splits either edge, dipoles and slopes take its mean, while the series takes the highest valence state and the lowest conduction one. Under biaxial strain the crystal is a film on the named plane with a free face, and under uniaxial stress a bar along the named direction with free sides, both by linear elasticity. Planes or directions that are alike in HSE06 are listed apart where another method tells them apart. They may be alike only by chance. Otherwise that method's state has less symmetry, or a slight distortion was averaged away in HSE06, and then which of them is singled out is arbitrary. Slopes are for the printed orientation under each equivalent plane or direction. The series takes at each sign the one that lowers the energy most, as if the defect could turn. Each charge is oriented and turned by itself, so the difference of two charges' printed slopes needn't be a level's. The values hold only for the printed form and its copies under the host's symmetry. Any form on an unlike site or along an unlike bond wasn't strained, though it can lie close in energy and have slopes of the other sign.", "notes": ["In this host relaxation volumes, and the slopes that follow from them, can depend on the supercell's size. In r²SCAN a larger supercell changed 5 of 14 tested states' relaxation volumes in this host by 12 to 26%.", "A charged state's volume from the pressure series' energies is rough in this host. A level that involves a strongly relaxed state can depend on the cell. ", "All the methods share a supercell and k-point that needn't have the host's symmetry. Where an unpaired electron has nearly equal orbitals to choose from, that can pick one or turn the dipole.", "The series has no value for the charge 0 at a biaxial strain of +2%, since the whole supercell distorted, so the strained host may not be stable around it."], "host_crystal": {"space_group": "P3_221", "a_b_c_Å": {"HSE06": [4.982, 4.982, 5.467], "DD-r²SCAN": [4.904, 4.904, 5.392], "r²SCAN": [4.919, 4.919, 5.416]}, "volume_per_atom_Å3": {"HSE06": 13.06, "DD-r²SCAN": 12.48, "r²SCAN": 12.61}, "bulk_modulus_GPa": {"HSE06": 32, "DD-r²SCAN": 36, "r²SCAN": 38}, "elastic_constants_in_HSE06_GPa": {"C11": 87, "C12": -3, "C13": 7, "C14": 20, "C24": -20, "C33": 94, "C44": 55, "C56": 20, "C66": 45}, "band_gap_eV": {"HSE06": 7.7, "DD-r²SCAN": 10.63, "r²SCAN": 6.61}, "gap_under_pressure_meV_per_GPa": {"HSE06": 105.0, "DD-r²SCAN": 129.0, "r²SCAN": 93.1, "G₀W₀": 77.2}, "dipole_to_add_per_unit_charge_for_the_conduction_band_in_HSE06_eV": [3.5, 3.5, 3.0, 0.0, 0.0, 0.0]}, "states": [{"charge": 1, "net_spin_μB": 0, "structure_in_HSE06": {"point_group_within_0.1_Å": "2", "in_words": "One Sb has 4 O at 1.84 Å, and lies on a site of Si, which in the perfect crystal has 4 neighbours at a mean 1.61 Å. The host's other largest moves are O by 0.32 Å and O by 0.31 Å.", "nearest_atoms_Å": ["Sb 0.00 0.00 0.00", "O -0.56 1.60 -0.72", "O 1.67 0.34 0.69", "O 0.03 -1.30 -1.31", "O -1.12 -0.61 1.33"]}, "Bader_charges_and_volumes_in_HSE06": "Sb +3.12 e and 11.7 Å³; the perfect host's O -1.68 e and 18.2 Å³; the perfect host's Si +3.35 e and 2.7 Å³", "elastic_dipole_eV": {"HSE06": [0.9, -1.0, 1.1, 0.2, -0.4, -1.7], "DD-r²SCAN": [1.3, -0.9, 1.7, 0.2, -0.3, -1.9], "r²SCAN": [1.3, -0.6, 2.2, 0.1, -0.2, -1.6]}, "relaxation_volume_Å3": {"HSE06": 1.5, "DD-r²SCAN": 2.7, "r²SCAN": 3.7}, "relaxation_volume_with_the_Fermi_level_at_the_conduction_band_Å3": {"HSE06": 18.3, "DD-r²SCAN": 23.4, "r²SCAN": 18.7}, "slopes_of_the_formation_energy": {"meV_per_%_of_biaxial_strain": {"(0 0 1)": {"HSE06": 2, "DD-r²SCAN": -1, "r²SCAN": -3}}, "meV_per_%_of_strain_under_uniaxial_stress": {"[1 0 0], [0 1 0]": {"HSE06": -8, "DD-r²SCAN": -12, "r²SCAN": -12}, "[1 1 0]": {"HSE06": 19, "DD-r²SCAN": 23, "r²SCAN": 20}}}}, {"charge": 0, "net_spin_μB": 1, "structure_in_HSE06": {"point_group_within_0.04_Å": "1", "in_words": "One Sb has 4 O at 1.90 to 2.00 Å, and lies 0.31 Å from a site of Si, which in the perfect crystal has 4 neighbours at a mean 1.61 Å. One O lies between the sites, with 1 Si at 1.62 Å and 1 Sb at 1.97 Å. A site of O, which in the perfect crystal has 2 neighbours at a mean 1.61 Å, is empty, with 1 Sb at 1.36 Å and 1 Si at 1.86 Å from its middle. The host's other largest moves are O by 0.61 Å, O by 0.46 Å and O by 0.39 Å. The largest moments, in μB, are 0.38 on Sb, 0.23 on O and 0.22 on O.", "nearest_atoms_Å": ["O 0.13 0.61 -0.63", "Sb 0.07 -0.83 0.72", "Si -1.21 1.10 -1.39", "O 0.27 -2.30 -0.47", "O 1.89 -0.71 1.28", "O -0.86 -1.87 2.15", "O -0.65 1.86 -2.68", "O -0.82 3.82 -4.26"]}, "Bader_charges_and_volumes_in_HSE06": "Sb +2.51 e and 16.3 Å³; O -1.42 e and 17.4 Å³", "elastic_dipole_eV": {"HSE06": [1.2, 3.1, 6.1, -3.9, 0.2, -0.8], "DD-r²SCAN": [1.2, 3.3, 6.9, -4.8, -0.2, -0.8], "r²SCAN": [2.3, 3.2, 6.6, -4.6, -0.5, -1.2]}, "relaxation_volume_Å3": {"HSE06": 16.4, "DD-r²SCAN": 16.0, "r²SCAN": 15.9}, "slopes_of_the_formation_energy": {"meV_per_%_of_biaxial_strain": {"(0 0 1)": {"HSE06": -34, "DD-r²SCAN": -35, "r²SCAN": -39}}, "meV_per_%_of_strain_under_uniaxial_stress": {"[1 0 0]": {"HSE06": -21, "DD-r²SCAN": -23, "r²SCAN": -27}, "[1 1 0]": {"HSE06": -6, "DD-r²SCAN": -4, "r²SCAN": -1}, "[0 1 0]": {"HSE06": -22, "DD-r²SCAN": -18, "r²SCAN": -21}}}}, {"charge": -1, "net_spin_μB": 0, "structure_in_HSE06": {"point_group_within_0.1_Å": "1", "in_words": "One Sb has 4 O at 1.97 to 2.08 Å, and lies 0.58 Å from a site of Si, which in the perfect crystal has 4 neighbours at a mean 1.61 Å. One O lies between the sites, with 1 Si at 1.58 Å and 1 Sb at 2.07 Å. One O lies between the sites, with 1 Si at 1.58 Å and 1 Sb at 2.08 Å. A site of O, which in the perfect crystal has 2 neighbours at a mean 1.61 Å, is empty, with 1 Sb at 1.39 Å and 1 Si at 1.84 Å from its middle. A site of O, which in the perfect crystal has 2 neighbours at a mean 1.61 Å, is empty, with 1 Sb at 1.33 Å and 1 Si at 1.90 Å from its middle. The host's other largest moves are O by 0.57 Å, O by 0.54 Å, Si by 0.38 Å and Si by 0.34 Å.", "nearest_atoms_Å": ["O 0.86 -0.20 -1.90", "Sb -0.03 0.12 -0.06", "O -0.78 0.65 1.80", "Si 1.57 -1.59 -2.17", "Si -2.34 0.66 2.01", "O -0.42 1.95 -0.68", "O 1.72 0.73 0.59", "O -2.52 1.84 3.12", "O 2.66 -1.21 -3.31"]}, "Bader_charges_and_volumes_in_HSE06": "Sb +2.08 e and 21.0 Å³; O -1.56 e and 16.6 Å³; O -1.56 e and 16.5 Å³", "elastic_dipole_eV": {"HSE06": [6.3, 2.1, 9.8, 4.5, -7.9, -3.6], "DD-r²SCAN": [7.1, 3.7, 11.3, 4.8, -8.3, -2.8], "r²SCAN": [7.1, 4.1, 11.1, 4.5, -7.8, -2.3]}, "relaxation_volume_Å3": {"HSE06": 29.2, "DD-r²SCAN": 31.5, "r²SCAN": 29.8}, "relaxation_volume_with_the_Fermi_level_at_the_conduction_band_Å3": {"HSE06": 12.4, "DD-r²SCAN": 10.9, "r²SCAN": 14.9}, "slopes_of_the_formation_energy": {"meV_per_%_of_biaxial_strain": {"(0 0 1)": {"HSE06": -70, "DD-r²SCAN": -90, "r²SCAN": -86}}, "meV_per_%_of_strain_under_uniaxial_stress": {"[1 0 0], [0 1 0]": {"HSE06": -38, "DD-r²SCAN": -37, "r²SCAN": -36}, "[1 1 0]": {"HSE06": -24, "DD-r²SCAN": -40, "r²SCAN": -36}}}}], "levels": [{"transition": "(+1/0)", "above_the_valence_band_eV": {"HSE06": 3.56, "DD-r²SCAN": 5.44, "r²SCAN": 2.68}, "growth_of_its_distance_from_the_valence_band_meV_per_GPa": {"HSE06": 93, "DD-r²SCAN": 82, "r²SCAN": 76}, "growth_of_its_distance_from_the_conduction_band_meV_per_GPa": {"HSE06": 12, "DD-r²SCAN": 46, "r²SCAN": 17}}, {"transition": "(0/-1)", "above_the_valence_band_eV": {"HSE06": 4.06, "DD-r²SCAN": 5.93, "r²SCAN": 3.31}, "growth_of_its_distance_from_the_valence_band_meV_per_GPa": {"HSE06": 80, "DD-r²SCAN": 97, "r²SCAN": 87}, "growth_of_its_distance_from_the_conduction_band_meV_per_GPa": {"HSE06": 25, "DD-r²SCAN": 32, "r²SCAN": 6}}], "agreement_of_the_methods": "Each of the defect's volumes and slopes has 3 methods. Of the 17 that aren't close to zero, they agree on every sign, and their range is a median 22% of the largest size. They agree on the order of the charges' volumes.", "series_in_HSE06": {"hydrostatic_pressure": {"volume_change_%": [-1.5, 0.0, 1.5], "pressure_GPa": [0.52, 0.0, -0.45], "band_gap_eV": [7.754, 7.702, 7.649], "charge_+1": {"change_in_formation_energy_meV": [6, 0, 0], "the_same_at_the_conduction_band_meV": [58, 0, -53], "mean_distance_from_Sb_to_its_4_nearest_O_Å": [1.842, 1.842, 1.842]}, "charge_0": {"change_in_formation_energy_meV": [50, 0, -47], "mean_distance_from_Sb_to_its_4_nearest_O_Å": [1.943, 1.944, 1.945]}, "charge_-1": {"change_in_formation_energy_meV": [91, 0, -88], "mean_distance_from_Sb_to_its_4_nearest_O_Å": [2.021, 2.02, 2.02]}, "(+1/0)_above_the_valence_band_eV": [3.608, 3.564, 3.517], "(0/-1)_above_the_valence_band_eV": [4.099, 4.058, 4.016]}, "biaxial_strain_on_(0 0 1)": {"strain_%": [-2.0, -1.0, 0.0, 1.0, 2.0], "stress_GPa": [-1.82, -0.88, 0.0, 0.78, 1.53], "volume_change_per_unit_strain": 1.85, "band_gap_eV": [7.834, 7.768, 7.702, 7.633, 7.55], "rise_of_the_valence_top_beyond_its_mean_slope_meV": [-1, -1, 0, 4, 21], "charge_+1": {"change_in_formation_energy_meV": [-2, -2, 0, 6, 29], "the_same_at_the_conduction_band_meV": [130, 64, 0, -63, -123], "mean_distance_from_Sb_to_its_4_nearest_O_Å": [1.842, 1.842, 1.842, 1.842, 1.843]}, "charge_0": {"change_in_formation_energy_meV": [69, 33, 0, -34, null], "mean_distance_from_Sb_to_its_4_nearest_O_Å": [1.941, 1.943, 1.944, 1.945, null]}, "charge_-1": {"change_in_formation_energy_meV": [157, 75, 0, -71, -155], "mean_distance_from_Sb_to_its_4_nearest_O_Å": [2.021, 2.021, 2.02, 2.02, 2.02]}, "(+1/0)_above_the_valence_band_eV": [3.634, 3.599, 3.564, 3.524, null], "(0/-1)_above_the_valence_band_eV": [4.145, 4.099, 4.058, 4.02, null]}, "uniaxial_stress_along_[1 0 0]_unless_another_is_named": {"strain_%": [-1.0, 0.0, 1.0], "stress_GPa": [-0.8, 0.0, 0.8], "volume_change_per_unit_strain": 0.89, "band_gap_eV": [7.733, 7.702, 7.657], "rise_of_the_valence_top_beyond_its_mean_slope_meV": [0, 0, 13], "charge_+1": {"direction": ["[1 1 0]", null, "[1 0 0]"], "change_in_formation_energy_meV": [-20, 0, 4], "the_same_at_the_conduction_band_meV": [11, 0, -41], "mean_distance_from_Sb_to_its_4_nearest_O_Å": [1.842, 1.842, 1.842]}, "charge_0": {"direction": ["[1 1 0]", null, "[0 1 0]"], "change_in_formation_energy_meV": [4, 0, -22], "mean_distance_from_Sb_to_its_4_nearest_O_Å": [1.945, 1.944, 1.946]}, "charge_-1": {"direction": ["[1 1 0]", null, "[1 0 0]"], "change_in_formation_energy_meV": [31, 0, -54], "mean_distance_from_Sb_to_its_4_nearest_O_Å": [2.021, 2.02, 2.02]}, "(+1/0)_above_the_valence_band_eV": [3.588, 3.564, 3.538], "(0/-1)_above_the_valence_band_eV": [4.085, 4.058, 4.025]}}, "run_times": ["HSE06 relaxation and search for lower states of the perfect supercell, in the DFT code (144 atoms): 24 s on one H200.", "HSE06 relaxation and search for lower states, in the DFT code, 3 runs (144 atoms): 2,701 to 3,709 s each on 8 vCPUs (Intel Xeon).", "HSE06 relaxations and searches for lower states under strain of the perfect supercell, in the DFT code, 2 runs (144 atoms): 36 to 37 s each on one H100.", "HSE06 relaxations and searches for lower states under strain of the perfect supercell, in the DFT code, 3 runs (144 atoms): 38 to 68 s each on one H200.", "HSE06 relaxations and searches for lower states under strain, in the DFT code, 3 runs (144 atoms): 12,356 to 20,293 s each on 8 vCPUs (Intel Xeon).", "DD-r²SCAN relaxation and search for lower states of the perfect supercell, in the DFT code (144 atoms): 47 s on one H200.", "DD-r²SCAN relaxation and search for lower states, in the DFT code, 3 runs (144 atoms): 36 to 46 s each on one H100.", "r²SCAN relaxation and search for lower states of the perfect supercell, in the DFT code (144 atoms): 97 s on 8 vCPUs (AMD EPYC).", "r²SCAN relaxation and search for lower states, in the DFT code, 3 runs (144 atoms): 305 to 847 s each on 8 vCPUs (Intel Xeon)."]}